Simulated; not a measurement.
{"formula": "Sr2MgIn3", "space_group": "Cm", "property": "plasma frequency and Fermi velocity", "method": {"name": "r²SCAN", "program": "The DFT code and BoltzTraP2 26.3.1", "known_error": "In our tests on 28 metals, its plasma frequencies missed the measured ones by 13% in the median and were mostly too high, most of all in the magnets Fe and FeSn, at 1.7 and 2.6 times the measured."}, "notes": ["BoltzTraP2 interpolated the bands from 865 irreducible k-points. The sums over the Fermi surface are at 300 K, without spin–orbit coupling. The plasma frequency is Drude's, unscreened. All electrons are taken to have one mean free path λ, which isn't calculated. Correlations that make electrons heavier are left out."], "caution": "The crystal's structure or ground state is in some doubt; see the notes after the results.", "values": {"plasma_frequency_eV": 3.06, "rms_fermi_velocity_1e5_m_per_s": 5.59, "resistivity_times_mean_free_path_1e-16_ohm_m2": 30.0, "lowest_plasma_frequency_eV": 2.38, "highest_plasma_frequency_eV": 3.41, "resistivity_times_mean_free_path_along_best_axis_1e-16_ohm_m2": 25.1, "resistivity_times_mean_free_path_along_worst_axis_1e-16_ohm_m2": 49.3}, "structure": {"cell": {"a": 11.841, "b": 5.043, "c": 8.198, "beta": 132.47}, "sites": [["Sr", "2a", 0, 0, 0], ["Sr", "2a", 0.089, 0, 0.594], ["Mg", "2a", 0.3773, 0, 0.1987], ["In", "2a", 0.3856, 0, 0.5851], ["In", "2a", 0.7034, 0, 0.3964], ["In", "2a", 0.7086, 0, 0.0107]], "relaxed_in": "r²SCAN", "starting_structure": "a guess, made by putting other elements into another crystal's structure, and relaxing or resizing it with learned potentials"}, "ground_state": {"method": "r²SCAN", "program": "dft", "energy_above_hull_meV_per_atom": 7, "magnetic_order": "none"}, "notes_on_the_results": {"notes": ["The plasma frequency is 3.41 eV along b, 3.30 at 7° from the normal to the ab plane and 2.38 at 7° from a, with a root mean square of 3.06. On their own k-mesh, these sums have 0.35 states per eV and atom at the Fermi level.", "The resistivity times λ is 49.3 × 10⁻¹⁶ Ω m² at 3° from a and 25.1 across that direction, with a harmonic mean of 30.0.", "The remaining notes are on the crystal's structure and ground state.", "Learned potentials relaxed some other structures of this formula and put them higher, and DFT didn't calculate them, so one may still be lower."]}, "run_times": {"this_property": ["r²SCAN single point with band energies, 5 runs (6 atoms, 256 k-points): from 14 s (bands at 328 k-points) to 23 s (bands at 865 k-points) on 16 vCPUs (AMD EPYC), summing to 84 s.", "BoltzTraP2, band interpolation and Boltzmann transport, 3 runs (6 atoms, 4 bands): from 3 s (140 irreducible k-points) to 5 s (865 irreducible k-points) on 4 vCPUs (AMD EPYC), summing to 12 s.", "Together these used 23 vCPU-minutes."]}}